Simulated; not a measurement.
{"material": "Fm-3m CsH(110) on Pca2₁ Bi₂MoO₆(100)", "family": "junctions of semiconductors and insulators", "design": {"substrate": "Bi2MoO6", "film": "CsH", "fit": 1}, "method": "One abrupt interface between two stoichiometric slabs in vacuum, at 0 K, with the film strained to the substrate. Indices are on the axes of each space group's standard setting. Each crystal was relaxed beforehand in r²SCAN+rVV10 in VASP. The learned potential PET-MAD ranked its faces and endings, and with D3 chose the arrangement, and but for magnetic metals and some other magnets set the film's thinning and inner displacements and each slab's far face, which DFT holds as they are. r²SCAN+rVV10 in our DFT code (PAW, 480 eV, dipole correction) relaxed up to 6 Å on each side of the interface, and the same atoms of each slab alone, for up to three pairs of endings. The values are those of the pair with the highest work of separation less the cost of its two cuts, which is the potential's less what the bare slabs gain in DFT. Band edges are those of the unstrained bulk crystals in HSE06, plus any spin–orbit shift from r²SCAN in VASP, lined up by the atoms' potentials in each slab's middle, and followed to the interface along any field there.", "check_against_measurements": {"summary": "The valence offsets were compared with published measurements on 103 pairs, whatever face was measured, and the conduction offsets on 40, many of them derived from measured gaps. They were 0.91 and 0.93 eV off (root mean square). Half of the valence offsets were within 0.38 eV, but 19 missed by over 1 eV, and the worst by 3.9 eV. Sorted afterwards, those with a face that is said to be made neutral by a partly filled plane, or with a warning of a field, did no better than predicting no change, and those with a gap of over 6 eV were about 1.2 eV off. The work and the dipole are unchecked. About a fifth of the library was added after this comparison: most of its magnets, ordered alloys and semimetals, every crystal of over 24 atoms, and those with Pr, Nd or a noble gas.", "properties": {"valence offset": {"bar": "missed, with a mean error in a change of 0.92 eV, against a bar of 0.35 and 1.76 for predicting no change", "least_change_taken_as_resolved": "0.95 eV"}, "conduction offset": {"bar": "missed, with a mean error in a change of 0.70 eV, against a bar of 0.35 and 1.42 for predicting no change", "least_change_taken_as_resolved": "0.95 eV"}}}, "known_limit": "Our DFT code often warns that a k-mesh, which is shifted off Γ, lacks the crystal's symmetry. For 107 bulk crystals with that warning, the HSE06 gaps were within 0.1 eV of VASP's. Its effect on the slabs is untested.", "warnings": ["Only those faces of Bi₂MoO₆ that have small cells were tried, so it may have one of lower energy.", "Nothing tests how far the two crystals would react in time, or whether this interface could be grown. Other faces, endings or oxygen contents can give very different values."], "caution": "Some of these results are doubtful; see the notes after them.", "substrate": {"formula": "Bi2MoO6", "space_group": "Pca2_1", "lattice_lengths_A": [5.474, 16.184, 5.473], "face": "(100)", "cells_in_the_ending": 1, "outer_planes_before_relaxing": "O, BiO at 0.8 Å, BiMoO at 1.2 Å, O₅ at 2.4 Å (the cut goes through a plane of O₄, and leaves it partly filled, with O)", "on_the_relaxed_bare_face": "each element's outermost atom lies at a depth of 0.0 Å for O, 0.9 Å for Mo and 0.9 Å for Bi", "hse06_gap_eV": 3.05, "r2scan_rvv10_gap_without_spin_orbit_coupling_eV": 2.25, "spin_orbit_coupling_included": true, "bare_ionisation_energy_eV": 6.83, "bare_electron_affinity_eV": 3.78}, "film": {"formula": "CsH", "space_group": "Fm-3m", "lattice_lengths_A": [6.315, 6.315, 6.315], "face": "(110)", "cells_in_the_ending": 1, "outer_planes_before_relaxing": "CsH, CsH at 2.2 Å", "on_the_relaxed_bare_face": "each element's outermost atom lies at a depth of 0.0 Å for Cs and 0.1 Å for H", "note": "The lattice lengths are the unstrained crystal's, and the bare levels the strained film's.", "hse06_gap_eV": 3.22, "r2scan_rvv10_gap_without_spin_orbit_coupling_eV": 2.56, "spin_orbit_coupling_included": true, "bare_ionisation_energy_eV": 3.83, "bare_electron_affinity_eV": 0.61}, "fit": "6 cells of CsH(110) on 2 of Bi₂MoO₆(100), with [1-1-1] along [001], in 177.2 Å² and 360 atoms; the film is strained by +4.6% and +0.1% in the plane and −0.7% along its normal", "values": {"valence_offset_eV": 1.66, "conduction_offset_eV": 1.84, "work_of_separation_J_per_m2": 0.81, "shortest_distance_across_A": 1.82, "interface_dipole_eV": -1.33, "alignment": "staggered (type II), with the lower conduction edge in Bi₂MoO₆ and the higher valence edge in CsH"}, "standard_errors": {}, "definitions": {"valence_offset_eV": "The film's valence edge less the substrate's.", "conduction_offset_eV": "The film's conduction edge less the substrate's.", "work_of_separation_J_per_m2": "The energy to part the interface into two relaxed slabs, with the film still strained.", "shortest_distance_across_A": "The shortest distance between an atom of the substrate and one of the film.", "interface_dipole_eV": "How far joining raises the film's levels against the substrate's, from where a common vacuum level puts them."}, "search": ["the learned potential PET-MAD, with D3's dispersion, relaxed 48 placings of 3 pairs of endings, and has a work of separation of 0.81 J/m² for this one", "Bi₂MoO₆ ends, before relaxing and in one cell of its face, in O, BiO at 0.8 Å, BiMoO at 1.2 Å, O₅ at 2.4 Å (the cut goes through a plane of O₄, and leaves it partly filled, with O)", "CsH ends, before relaxing and in one cell of its face, in CsH, CsH at 2.2 Å"], "other_endings": ["in the same DFT with Bi₂MoO₆ ending in O₃, O at 0.6 Å, Bi₂O₂ at 1.4 Å, Bi₂Mo₂ at 1.7 Å (the cut goes through a plane of O₆, and leaves it partly filled, with O₃), which ranks 0.03 J/m² behind: valence offset +1.94 eV, conduction offset +2.12 eV, dipole −1.80 eV and work of separation 0.87 J/m², with a bare ionisation energy of 7.57 eV for Bi₂MoO₆ and H–Bi nearest across (its joined cell's furthest atom, of H, moved 2.08 Å; less sure, for a rearranged joined cell and the start of a reaction or of mixing)", "in the same DFT with Bi₂MoO₆ ending in O₃, O at 0.6 Å, Bi₂O₂ at 1.4 Å, Bi₂Mo₂ at 1.7 Å (the cut goes through a plane of O₆, and leaves it partly filled, with O₃), which ranks 0.14 J/m² behind: valence offset +2.34 eV, conduction offset +2.52 eV, dipole −1.74 eV and work of separation 0.76 J/m², with a bare ionisation energy of 7.92 eV for Bi₂MoO₆ and H–Bi nearest across (its joined cell's furthest atom, of H, moved 3.02 Å; less sure, for a field in a slab, a rearranged joined cell, a rearranged bare slab and the start of a reaction or of mixing)"], "bonding": "shortest distance across 1.82 Å (H–Mo, the film's atom first); contacts within 1.17 times their covalent radii and 0.7 Å of both atoms' shortest: H–Mo 0.6 per nm² at 1.82 Å, H–Bi 1.7 per nm² at 1.90–1.95 Å, Cs–O 11.3 per nm² at 2.89–3.31 Å, Cs–Bi 0.6 per nm² at 3.63 Å", "structure": {"cell_A": [[10.946, 0.0, 0.0], [0.0, 16.184, 0.0], [0.0, 0.0, 53.76]], "symbols": "O O Bi Mo Bi O O O O O O O O O O Bi Bi Mo Mo Bi Bi O O O O O O O O O O O O Bi Bi Mo Mo Bi Bi O O O O O O O O O O O O Bi Bi Mo Mo Bi Bi O O O O O O O O O O O O Bi Bi Mo Mo Bi Bi O O O O O O O O O O O O Bi Bi Mo Mo Bi Bi O O O O O O O O O O O O Bi Bi Mo Mo Bi Bi O O O O O O O O O O Bi Mo Bi O O O O Bi Mo Bi O O O O O O O O O O Bi Bi Mo Mo Bi Bi O O O O O O O O O O O O Bi Bi Mo Mo Bi Bi O O O O O O O O O O O O Bi Bi Mo Mo Bi Bi O O O O O O O O O O O O Bi Bi Mo Mo Bi Bi O O O O O O O O O O O O Bi Bi Mo Mo Bi Bi O O O O O O O O O O O O Bi Bi Mo Mo Bi Bi O O O O O O O O O O Bi Mo Bi O O Cs H Cs H Cs H Cs H Cs H Cs H Cs H Cs H Cs H Cs H Cs H Cs H Cs H Cs H Cs H Cs H Cs H Cs H Cs H Cs H Cs H Cs H Cs H Cs H Cs H Cs H Cs H Cs H Cs H Cs H Cs H Cs H Cs H Cs H Cs H Cs H Cs H Cs H Cs H Cs H Cs H Cs H Cs H Cs H Cs H Cs H Cs H Cs H Cs H Cs H Cs H Cs H Cs H Cs H", "substrate_atoms": 252, "positions_from_the_learned_potential_A": [[3.97, 4.41, 7.06], [0.64, 2.63, 7.02], [2.61, 1.43, 7.95], [10.89, 3.99, 7.92], [2.95, 6.8, 8.15], [0.85, 5.53, 8.11], [2.05, 3.17, 9.16], [1.35, 0.15, 9.02], [4.32, 8.05, 9.22], [1.66, 8.0, 9.3], [3.94, 0.4, 9.29], [4.77, 3.41, 9.51], [4.01, 11.87, 9.67], [0.7, 13.58, 9.81], [3.32, 5.59, 9.88], [2.6, 14.97, 10.29], [0.16, 6.93, 10.5], [2.9, 3.9, 10.62], [10.91, 12.15, 10.61], [2.88, 9.36, 10.62], [10.9, 1.21, 10.64], [0.66, 10.47, 10.77], [3.33, 2.27, 11.25], [1.55, 4.37, 11.63], [2.0, 12.53, 11.78], [1.58, 16.04, 11.85], [4.37, 8.08, 11.93], [1.62, 8.09, 11.99], [4.28, 16.05, 11.99], [4.77, 12.6, 12.21], [4.26, 4.44, 12.23], [0.5, 2.34, 12.95], [3.39, 10.41, 12.93], [2.8, 1.13, 13.24], [0.06, 9.38, 13.25], [2.82, 12.17, 13.27], [0.1, 4.06, 13.4], [2.81, 6.83, 13.45], [0.02, 14.92, 13.46], [0.6, 5.83, 13.65], [3.25, 13.89, 13.72], [1.47, 11.85, 14.38], [2.03, 3.78, 14.48], [1.55, 0.02, 14.67], [4.35, 8.12, 14.68], [1.61, 8.12, 14.76], [4.28, 0.02, 14.77], [4.77, 3.78, 14.96], [4.2, 11.85, 15.05], [0.51, 13.89, 15.72], [3.34, 5.83, 15.78], [2.75, 14.92, 15.97], [0.08, 6.83, 15.99], [2.84, 4.06, 16.04], [0.1, 12.13, 16.13], [2.81, 9.36, 16.18], [0.02, 1.27, 16.2], [0.6, 10.36, 16.39], [3.25, 2.29, 16.46], [1.47, 4.33, 17.12], [2.03, 12.4, 17.22], [1.55, 16.16, 17.41], [4.35, 8.06, 17.42], [1.61, 8.06, 17.5], [4.28, 16.16, 17.51], [4.77, 12.4, 17.69], [4.2, 4.33, 17.79], [0.51, 2.29, 18.45], [3.34, 10.36, 18.52], [2.75, 1.27, 18.71], [0.08, 9.36, 18.73], [2.84, 12.13, 18.78], [0.1, 4.06, 18.87], [2.81, 6.83, 18.92], [0.02, 14.92, 18.94], [0.6, 5.83, 19.13], [3.25, 13.89, 19.2], [1.47, 11.85, 19.86], [2.03, 3.78, 19.95], [1.55, 0.02, 20.14], [4.35, 8.12, 20.15], [1.61, 8.12, 20.23], [4.28, 0.02, 20.24], [4.77, 3.78, 20.43], [4.2, 11.85, 20.53], [0.51, 13.89, 21.19], [3.34, 5.83, 21.26], [2.73, 14.85, 21.42], [0.08, 6.82, 21.44], [2.86, 4.03, 21.5], [10.93, 12.24, 21.71], [2.87, 9.35, 21.66], [10.93, 1.22, 21.66], [0.75, 10.66, 22.2], [3.29, 2.27, 21.92], [1.54, 4.26, 22.62], [1.89, 13.14, 23.39], [1.5, 16.07, 22.95], [4.38, 8.12, 22.83], [1.58, 8.13, 22.95], [4.28, 16.09, 22.97], [4.55, 12.61, 23.12], [4.29, 4.33, 23.2], [0.46, 2.23, 23.99], [3.25, 10.43, 23.99], [2.75, 1.17, 24.27], [0.19, 9.28, 24.27], [2.65, 12.03, 24.59], [0.11, 4.0, 24.37], [2.82, 6.79, 24.4], [0.12, 14.94, 24.4], [0.72, 5.73, 24.65], [3.71, 12.8, 25.75], [1.27, 11.53, 25.56], [2.0, 3.59, 25.68], [1.52, 16.15, 25.66], [4.32, 8.14, 25.61], [1.59, 8.03, 25.71], [4.29, 0.05, 25.73], [4.7, 3.57, 25.77], [3.38, 5.8, 26.43], [0.26, 6.78, 26.81], [2.95, 3.99, 27.18], [0.15, 1.28, 26.8], [3.44, 2.37, 27.81], [1.79, 4.57, 28.36], [9.45, 4.41, 7.06], [6.11, 2.63, 7.02], [8.08, 1.43, 7.95], [5.42, 3.99, 7.92], [8.42, 6.8, 8.15], [6.32, 5.53, 8.11], [7.52, 3.17, 9.16], [6.83, 0.15, 9.02], [9.79, 8.05, 9.22], [7.13, 8.0, 9.3], [9.41, 0.4, 9.29], [10.25, 3.41, 9.51], [9.48, 11.87, 9.67], [6.17, 13.58, 9.81], [8.8, 5.59, 9.88], [8.08, 14.97, 10.29], [5.63, 6.93, 10.5], [8.37, 3.9, 10.62], [5.43, 12.15, 10.61], [8.35, 9.36, 10.62], [5.42, 1.21, 10.64], [6.13, 10.47, 10.77], [8.8, 2.27, 11.25], [7.03, 4.37, 11.63], [7.47, 12.53, 11.78], [7.05, 16.04, 11.85], [9.84, 8.08, 11.93], [7.09, 8.09, 11.99], [9.75, 16.05, 11.99], [10.24, 12.6, 12.21], [9.74, 4.44, 12.23], [5.97, 2.34, 12.95], [8.86, 10.41, 12.93], [8.28, 1.13, 13.24], [5.53, 9.38, 13.25], [8.3, 12.17, 13.27], [5.58, 4.06, 13.4], [8.29, 6.83, 13.45], [5.49, 14.92, 13.46], [6.08, 5.83, 13.65], [8.72, 13.89, 13.72], [6.94, 11.85, 14.38], [7.51, 3.78, 14.48], [7.02, 0.02, 14.67], [9.82, 8.12, 14.68], [7.09, 8.12, 14.76], [9.75, 0.02, 14.77], [10.24, 3.78, 14.96], [9.68, 11.85, 15.05], [5.99, 13.89, 15.72], [8.81, 5.83, 15.78], [8.23, 14.92, 15.97], [5.55, 6.83, 15.99], [8.31, 4.06, 16.04], [5.58, 12.13, 16.13], [8.29, 9.36, 16.18], [5.49, 1.27, 16.2], [6.08, 10.36, 16.39], [8.72, 2.29, 16.46], [6.94, 4.33, 17.12], [7.51, 12.4, 17.22], [7.02, 16.16, 17.41], [9.82, 8.06, 17.42], [7.09, 8.06, 17.5], [9.75, 16.16, 17.51], [10.24, 12.4, 17.69], [9.68, 4.33, 17.79], [5.99, 2.29, 18.45], [8.81, 10.36, 18.52], [8.23, 1.27, 18.71], [5.55, 9.36, 18.73], [8.31, 12.13, 18.78], [5.58, 4.06, 18.87], [8.29, 6.83, 18.92], [5.49, 14.92, 18.94], [6.08, 5.83, 19.13], [8.72, 13.89, 19.2], [6.94, 11.85, 19.86], [7.51, 3.78, 19.95], [7.02, 0.02, 20.14], [9.82, 8.12, 20.15], [7.09, 8.12, 20.23], [9.75, 0.02, 20.24], [10.24, 3.78, 20.43], [9.68, 11.85, 20.53], [5.99, 13.89, 21.19], [8.81, 5.83, 21.26], [8.19, 14.84, 21.39], [5.52, 6.81, 21.44], [8.33, 4.05, 21.51], [5.49, 12.2, 21.7], [8.32, 9.33, 21.63], [5.45, 1.25, 21.6], [6.22, 10.56, 22.08], [8.75, 2.29, 21.91], [7.02, 4.33, 22.68], [7.31, 12.94, 23.12], [6.99, 16.05, 22.91], [9.8, 8.06, 22.92], [7.12, 8.09, 22.99], [9.74, 16.05, 22.98], [9.98, 12.68, 23.11], [9.76, 4.34, 23.21], [5.97, 2.19, 23.87], [8.83, 10.43, 24.04], [8.3, 1.14, 24.22], [5.63, 9.34, 24.26], [8.12, 12.04, 24.45], [5.59, 3.91, 24.29], [8.32, 6.92, 24.4], [5.58, 14.99, 24.29], [6.07, 5.71, 24.8], [8.99, 13.01, 25.61], [6.75, 11.52, 25.46], [7.46, 3.52, 25.61], [6.98, 16.15, 25.6], [9.84, 7.92, 25.69], [7.01, 8.08, 25.68], [9.78, 0.16, 25.64], [10.14, 3.79, 25.87], [8.84, 5.26, 27.73], [5.45, 6.69, 26.58], [8.19, 3.68, 27.25], [5.66, 1.28, 26.76], [9.11, 2.24, 27.85], [6.81, 3.57, 28.33], [6.4, 14.02, 46.74], [8.24, 0.52, 46.56], [10.06, 15.36, 44.54], [8.22, 12.68, 44.68], [6.4, 14.02, 42.31], [8.22, 0.53, 42.31], [10.05, 15.37, 40.1], [8.22, 12.67, 40.1], [6.4, 14.02, 37.88], [8.22, 0.53, 37.88], [10.05, 15.37, 35.66], [8.22, 12.67, 35.66], [6.35, 14.04, 33.23], [8.1, 0.52, 33.24], [9.31, 15.62, 30.35], [8.24, 12.89, 31.08], [6.19, 13.33, 27.61], [5.72, 0.08, 28.28], [6.4, 5.93, 46.74], [8.24, 8.62, 46.56], [10.06, 7.27, 44.54], [8.22, 4.59, 44.68], [6.4, 5.93, 42.31], [8.22, 8.62, 42.31], [10.05, 7.28, 40.1], [8.22, 4.58, 40.1], [6.4, 5.93, 37.88], [8.22, 8.62, 37.88], [10.05, 7.28, 35.66], [8.22, 4.58, 35.66], [6.52, 6.07, 33.61], [8.34, 8.67, 33.54], [10.48, 7.95, 31.13], [8.09, 4.22, 31.79], [6.91, 6.07, 29.86], [8.13, 8.6, 29.71], [10.04, 11.33, 46.74], [0.94, 14.01, 46.56], [2.76, 12.66, 44.54], [0.92, 9.98, 44.68], [10.05, 11.32, 42.31], [0.92, 14.02, 42.31], [2.75, 12.67, 40.1], [0.92, 9.97, 40.1], [10.05, 11.32, 37.88], [0.92, 14.02, 37.88], [2.75, 12.67, 35.66], [0.92, 9.97, 35.66], [9.95, 11.55, 33.22], [0.92, 14.06, 33.7], [2.76, 12.73, 31.55], [1.15, 10.26, 31.62], [8.83, 10.06, 27.37], [0.06, 16.07, 28.1], [10.04, 3.24, 46.74], [0.94, 5.92, 46.56], [2.76, 4.57, 44.54], [0.92, 1.89, 44.68], [10.05, 3.23, 42.31], [0.92, 5.93, 42.31], [2.75, 4.58, 40.1], [0.92, 1.88, 40.1], [10.05, 3.23, 37.88], [0.92, 5.93, 37.88], [2.75, 4.58, 35.66], [0.92, 1.88, 35.66], [9.99, 2.99, 33.6], [0.95, 5.71, 33.14], [3.23, 4.83, 31.0], [0.73, 1.24, 30.98], [10.55, 3.79, 29.98], [0.26, 8.23, 28.14], [2.75, 8.63, 46.74], [4.59, 11.31, 46.56], [6.41, 9.97, 44.54], [4.57, 7.28, 44.68], [2.75, 8.62, 42.31], [4.57, 11.32, 42.31], [6.4, 9.97, 40.1], [4.57, 7.28, 40.1], [2.75, 8.62, 37.88], [4.57, 11.32, 37.88], [6.4, 9.97, 35.66], [4.57, 7.28, 35.66], [2.86, 8.69, 33.42], [4.58, 11.35, 33.65], [6.3, 10.22, 31.22], [4.69, 7.33, 31.51], [2.81, 9.97, 27.65], [4.49, 11.8, 29.42], [2.75, 0.54, 46.74], [4.59, 3.22, 46.56], [6.41, 1.88, 44.54], [4.57, 15.37, 44.68], [2.75, 0.53, 42.31], [4.57, 3.23, 42.31], [6.4, 1.88, 40.1], [4.57, 15.37, 40.1], [2.75, 0.53, 37.88], [4.57, 3.23, 37.88], [6.4, 1.88, 35.66], [4.57, 15.37, 35.66], [2.56, 0.54, 33.27], [4.54, 3.28, 33.38], [6.18, 1.96, 30.95], [4.46, 15.51, 31.34], [2.89, 15.63, 28.64], [4.41, 4.61, 28.13]], "relaxed_positions_A": [[3.97, 4.41, 7.06], [0.64, 2.63, 7.02], [2.61, 1.43, 7.95], [10.89, 3.99, 7.92], [2.95, 6.8, 8.15], [0.85, 5.53, 8.11], [2.05, 3.17, 9.16], [1.35, 0.15, 9.02], [4.32, 8.05, 9.22], [1.66, 8.0, 9.3], [3.94, 0.4, 9.29], [4.77, 3.41, 9.51], [4.01, 11.87, 9.67], [0.7, 13.58, 9.81], [3.32, 5.59, 9.88], [2.6, 14.97, 10.29], [0.16, 6.93, 10.5], [2.9, 3.9, 10.62], [10.91, 12.15, 10.61], [2.88, 9.36, 10.62], [10.9, 1.21, 10.64], [0.66, 10.47, 10.77], [3.33, 2.27, 11.25], [1.55, 4.37, 11.63], [2.0, 12.53, 11.78], [1.58, 16.04, 11.85], [4.37, 8.08, 11.93], [1.62, 8.09, 11.99], [4.28, 16.05, 11.99], [4.77, 12.6, 12.21], [4.26, 4.44, 12.23], [0.5, 2.34, 12.95], [3.39, 10.41, 12.93], [2.8, 1.13, 13.24], [0.06, 9.38, 13.25], [2.82, 12.17, 13.27], [0.1, 4.06, 13.4], [2.81, 6.83, 13.45], [0.02, 14.92, 13.46], [0.6, 5.83, 13.65], [3.25, 13.89, 13.72], [1.47, 11.85, 14.38], [2.03, 3.78, 14.48], [1.55, 0.02, 14.67], [4.35, 8.12, 14.68], [1.61, 8.12, 14.76], [4.28, 0.02, 14.77], [4.77, 3.78, 14.96], [4.2, 11.85, 15.05], [0.51, 13.89, 15.72], [3.34, 5.83, 15.78], [2.75, 14.92, 15.97], [0.08, 6.83, 15.99], [2.84, 4.06, 16.04], [0.1, 12.13, 16.13], [2.81, 9.36, 16.18], [0.02, 1.27, 16.2], [0.6, 10.36, 16.39], [3.25, 2.29, 16.46], [1.47, 4.33, 17.12], [2.03, 12.4, 17.22], [1.55, 16.16, 17.41], [4.35, 8.06, 17.42], [1.61, 8.06, 17.5], [4.28, 16.16, 17.51], [4.77, 12.4, 17.69], [4.2, 4.33, 17.79], [0.51, 2.29, 18.45], [3.34, 10.36, 18.52], [2.75, 1.27, 18.71], [0.08, 9.36, 18.73], [2.84, 12.13, 18.78], [0.1, 4.06, 18.87], [2.81, 6.83, 18.92], [0.02, 14.92, 18.94], [0.6, 5.83, 19.13], [3.25, 13.89, 19.2], [1.47, 11.85, 19.86], [2.03, 3.78, 19.95], [1.55, 0.02, 20.14], [4.35, 8.12, 20.15], [1.61, 8.12, 20.23], [4.28, 0.02, 20.24], [4.77, 3.78, 20.43], [4.2, 11.85, 20.53], [0.51, 13.89, 21.19], [3.34, 5.83, 21.26], [2.7, 14.85, 21.43], [0.06, 6.82, 21.47], [2.86, 4.02, 21.5], [10.96, 12.21, 21.7], [2.83, 9.35, 21.67], [10.89, 1.23, 21.7], [0.68, 10.55, 22.11], [3.29, 2.26, 21.9], [1.51, 4.23, 22.6], [1.84, 12.89, 23.13], [1.48, 16.03, 22.97], [4.38, 8.14, 22.85], [1.57, 8.12, 22.96], [4.25, 16.08, 22.99], [4.56, 12.53, 23.1], [4.27, 4.32, 23.17], [0.44, 2.23, 23.99], [3.23, 10.41, 24.12], [2.7, 1.16, 24.28], [0.16, 9.27, 24.26], [2.62, 12.07, 24.53], [0.1, 4.01, 24.35], [2.77, 6.77, 24.45], [0.03, 14.95, 24.45], [0.66, 5.78, 24.5], [3.63, 13.13, 25.5], [1.29, 11.69, 25.6], [1.97, 3.7, 25.52], [1.47, 16.13, 25.66], [4.3, 8.13, 25.64], [1.53, 8.02, 25.72], [4.23, 0.02, 25.68], [4.67, 3.68, 25.77], [3.32, 5.81, 26.5], [0.18, 6.75, 26.8], [2.87, 3.95, 27.11], [0.14, 1.26, 26.88], [3.36, 2.25, 27.52], [1.71, 4.37, 28.33], [9.45, 4.41, 7.06], [6.11, 2.63, 7.02], [8.08, 1.43, 7.95], [5.42, 3.99, 7.92], [8.42, 6.8, 8.15], [6.32, 5.53, 8.11], [7.52, 3.17, 9.16], [6.83, 0.15, 9.02], [9.79, 8.05, 9.22], [7.13, 8.0, 9.3], [9.41, 0.4, 9.29], [10.25, 3.41, 9.51], [9.48, 11.87, 9.67], [6.17, 13.58, 9.81], [8.8, 5.59, 9.88], [8.08, 14.97, 10.29], [5.63, 6.93, 10.5], [8.37, 3.9, 10.62], [5.43, 12.15, 10.61], [8.35, 9.36, 10.62], [5.42, 1.21, 10.64], [6.13, 10.47, 10.77], [8.8, 2.27, 11.25], [7.03, 4.37, 11.63], [7.47, 12.53, 11.78], [7.05, 16.04, 11.85], [9.84, 8.08, 11.93], [7.09, 8.09, 11.99], [9.75, 16.05, 11.99], [10.24, 12.6, 12.21], [9.74, 4.44, 12.23], [5.97, 2.34, 12.95], [8.86, 10.41, 12.93], [8.28, 1.13, 13.24], [5.53, 9.38, 13.25], [8.3, 12.17, 13.27], [5.58, 4.06, 13.4], [8.29, 6.83, 13.45], [5.49, 14.92, 13.46], [6.08, 5.83, 13.65], [8.72, 13.89, 13.72], [6.94, 11.85, 14.38], [7.51, 3.78, 14.48], [7.02, 0.02, 14.67], [9.82, 8.12, 14.68], [7.09, 8.12, 14.76], [9.75, 0.02, 14.77], [10.24, 3.78, 14.96], [9.68, 11.85, 15.05], [5.99, 13.89, 15.72], [8.81, 5.83, 15.78], [8.23, 14.92, 15.97], [5.55, 6.83, 15.99], [8.31, 4.06, 16.04], [5.58, 12.13, 16.13], [8.29, 9.36, 16.18], [5.49, 1.27, 16.2], [6.08, 10.36, 16.39], [8.72, 2.29, 16.46], [6.94, 4.33, 17.12], [7.51, 12.4, 17.22], [7.02, 16.16, 17.41], [9.82, 8.06, 17.42], [7.09, 8.06, 17.5], [9.75, 16.16, 17.51], [10.24, 12.4, 17.69], [9.68, 4.33, 17.79], [5.99, 2.29, 18.45], [8.81, 10.36, 18.52], [8.23, 1.27, 18.71], [5.55, 9.36, 18.73], [8.31, 12.13, 18.78], [5.58, 4.06, 18.87], [8.29, 6.83, 18.92], [5.49, 14.92, 18.94], [6.08, 5.83, 19.13], [8.72, 13.89, 19.2], [6.94, 11.85, 19.86], [7.51, 3.78, 19.95], [7.02, 0.02, 20.14], [9.82, 8.12, 20.15], [7.09, 8.12, 20.23], [9.75, 0.02, 20.24], [10.24, 3.78, 20.43], [9.68, 11.85, 20.53], [5.99, 13.89, 21.19], [8.81, 5.83, 21.26], [8.18, 14.83, 21.42], [5.49, 6.82, 21.47], [8.33, 4.04, 21.52], [5.51, 12.19, 21.68], [8.28, 9.35, 21.64], [5.44, 1.22, 21.65], [6.2, 10.52, 22.03], [8.73, 2.27, 21.9], [6.99, 4.32, 22.66], [7.33, 12.85, 23.05], [6.97, 16.02, 22.94], [9.8, 8.06, 22.93], [7.1, 8.1, 22.99], [9.71, 16.05, 23.02], [10.0, 12.6, 23.11], [9.74, 4.3, 23.18], [5.91, 2.2, 23.9], [8.78, 10.43, 24.14], [8.22, 1.11, 24.3], [5.59, 9.33, 24.28], [8.12, 12.08, 24.47], [5.57, 3.93, 24.29], [8.27, 6.92, 24.42], [5.52, 14.95, 24.36], [6.0, 5.77, 24.75], [9.04, 13.18, 25.5], [6.76, 11.7, 25.52], [7.44, 3.58, 25.53], [6.92, 16.12, 25.65], [9.79, 7.96, 25.69], [6.97, 8.08, 25.7], [9.76, 0.13, 25.7], [10.12, 3.88, 25.84], [8.73, 5.36, 27.61], [5.43, 6.67, 26.59], [8.16, 3.74, 27.17], [5.49, 1.3, 26.81], [9.11, 2.32, 27.77], [6.78, 3.57, 28.24], [6.34, 14.04, 46.64], [8.18, 0.54, 46.45], [10.01, 15.38, 44.43], [8.16, 12.69, 44.57], [6.35, 14.04, 42.21], [8.17, 0.55, 42.21], [10.0, 15.38, 39.99], [8.17, 12.69, 39.99], [6.35, 14.04, 37.78], [8.17, 0.55, 37.78], [10.0, 15.38, 35.56], [8.17, 12.69, 35.56], [6.36, 14.05, 33.17], [8.12, 0.48, 33.19], [10.04, 15.47, 31.09], [8.24, 12.85, 30.83], [7.02, 13.67, 27.86], [5.47, 0.09, 28.28], [6.34, 5.95, 46.64], [8.18, 8.63, 46.45], [10.01, 7.29, 44.43], [8.16, 4.6, 44.57], [6.35, 5.94, 42.21], [8.17, 8.64, 42.21], [10.0, 7.29, 39.99], [8.17, 4.59, 39.99], [6.35, 5.94, 37.78], [8.17, 8.64, 37.78], [10.0, 7.29, 35.56], [8.17, 4.59, 35.56], [6.4, 6.01, 33.61], [8.24, 8.72, 33.38], [10.28, 7.94, 31.19], [7.99, 4.24, 31.74], [6.73, 5.98, 29.91], [7.95, 8.47, 29.59], [9.99, 11.34, 46.64], [0.89, 14.03, 46.45], [2.71, 12.68, 44.43], [0.87, 10.0, 44.57], [10.0, 11.34, 42.21], [0.87, 14.04, 42.21], [2.7, 12.69, 39.99], [0.87, 9.99, 39.99], [10.0, 11.34, 37.78], [0.87, 14.04, 37.78], [2.7, 12.69, 35.56], [0.87, 9.99, 35.56], [9.96, 11.48, 33.19], [0.79, 14.12, 33.3], [2.87, 12.7, 31.4], [1.13, 10.24, 31.2], [8.71, 10.03, 27.41], [0.08, 16.1, 28.22], [9.99, 3.25, 46.64], [0.89, 5.94, 46.45], [2.71, 4.59, 44.43], [0.87, 1.9, 44.57], [10.0, 3.25, 42.21], [0.87, 5.94, 42.21], [2.7, 4.59, 39.99], [0.87, 1.9, 39.99], [10.0, 3.25, 37.78], [0.87, 5.94, 37.78], [2.7, 4.59, 35.56], [0.87, 1.9, 35.56], [9.92, 3.08, 33.64], [0.82, 5.8, 33.03], [3.0, 4.62, 31.11], [0.74, 1.87, 31.41], [10.36, 3.99, 30.03], [0.2, 8.13, 28.18], [2.7, 8.65, 46.64], [4.54, 11.33, 46.45], [6.36, 9.98, 44.43], [4.51, 7.3, 44.57], [2.7, 8.64, 42.21], [4.52, 11.34, 42.21], [6.35, 9.99, 39.99], [4.52, 7.29, 39.99], [2.7, 8.64, 37.78], [4.52, 11.34, 37.78], [6.35, 9.99, 35.56], [4.52, 7.29, 35.56], [2.78, 8.7, 33.33], [4.55, 11.37, 33.48], [6.21, 10.23, 31.08], [4.52, 7.3, 31.35], [2.78, 9.9, 27.71], [4.59, 11.99, 29.03], [2.7, 0.55, 46.64], [4.54, 3.24, 46.45], [6.36, 1.89, 44.43], [4.51, 15.39, 44.57], [2.7, 0.55, 42.21], [4.52, 3.25, 42.21], [6.35, 1.9, 39.99], [4.52, 15.38, 39.99], [2.7, 0.55, 37.78], [4.52, 3.25, 37.78], [6.35, 1.9, 35.56], [4.52, 15.38, 35.56], [2.71, 0.58, 33.29], [4.58, 3.26, 33.3], [6.18, 1.83, 30.9], [4.41, 15.4, 31.15], [2.95, 14.67, 27.89], [4.28, 4.45, 28.14]], "largest_force_eV_per_A": 0.032}, "notes_on_the_results": {"warnings": ["Bi₂MoO₆'s bare levels, and so the dipole, are those of its partly filled plane, and may be far from a real surface's. So may the line-up, where the crystals hardly bond.", "The joined cell has rearranged, moving an atom of H in CsH by 2.8 Å, and another search could end elsewhere.", "The crystals have begun to react or mix, and the values include that. These atoms have lost at least half of their shortest bonds to their own crystal, and are bonded to the other: 1 Cs of CsH (from H to O), 1 H of CsH (from Cs to Bi) and 1 H of CsH (from Cs to Mo)."]}, "run_times": ["structure search with the learned potential PET-MAD and D3 (360 atoms): 2,102 s on 16 vCPUs (Intel Xeon).", "r²SCAN+rVV10 potentials and edges of a bulk crystal in our DFT code, 2 runs (2 to 36 atoms): 3 to 11 s each on 16 vCPUs (AMD EPYC).", "HSE06 band edges of a bulk crystal in our DFT code (36 atoms): 47 s on 60 vCPUs (AMD EPYC).", "HSE06 band edges of a bulk crystal in our DFT code (2 atoms): 4 s on 16 vCPUs (AMD EPYC).", "r²SCAN+rVV10 relaxation of a slab in our DFT code, 3 runs (360 atoms): 1,245 to 2,554 s each on 60 vCPUs (AMD EPYC, Intel Xeon).", "r²SCAN+rVV10 single point of a slab in our DFT code, 3 runs (360 atoms): 297 to 336 s each on 60 vCPUs (AMD EPYC).", "r²SCAN+rVV10 relaxation of a slab in our DFT code, 4 runs (108 to 252 atoms): 189 to 672 s each on 16 vCPUs (AMD EPYC, Intel Xeon).", "r²SCAN+rVV10 single point of a slab in our DFT code, 4 runs (108 to 252 atoms): 47 to 337 s each on 16 vCPUs (AMD EPYC, Intel Xeon)."]}